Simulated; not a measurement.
{"material": "Fd-3m C(100) on R-3 CaSnF₆(11-20)", "family": "junctions of semiconductors and insulators", "design": {"substrate": "CaSnF6", "film": "C", "fit": 1}, "method": "One abrupt interface between two stoichiometric slabs in vacuum, at 0 K, with the film strained to the substrate. Indices are on the axes of each space group's standard setting. Each crystal was relaxed beforehand in r²SCAN+rVV10 in VASP. The learned potential PET-MAD ranked its faces and endings, and with D3 chose the arrangement, and but for magnetic metals and some other magnets set the film's thinning and inner displacements and each slab's far face, which DFT holds as they are. r²SCAN+rVV10 in our DFT code (PAW, 480 eV, dipole correction) relaxed up to 6 Å on each side of the interface, and the same atoms of each slab alone, for up to three pairs of endings. The values are those of the pair with the highest work of separation less the cost of its two cuts, which is the potential's less what the bare slabs gain in DFT. A bare slab of diamond, Si, Ge or SiC is then run again, as a single point, from parallel and opposed spins on its atoms that lack a fourth neighbour. If that lowers it by over 0.02 J/m², the joined cell is run from the same start. The bare slab is also started with 2 µB on any atom that has only two neighbours, and relaxed from that. A cell that spin lowers by over 0.005 J/m², and leaves with a force of over 0.3 eV/Å, is relaxed again with it, and each cell's lowest state counts. That is done for the first pair of endings, and for any other that trails it by less than the first's bare slabs gain plus 0.15 J/m², and their ranking then counts each joined cell's gain too. Band edges are those of the unstrained bulk crystals in HSE06, plus any spin–orbit shift, lined up by the atoms' potentials in each slab's middle, and followed to the interface along any field there. The spin–orbit shifts of CaSnF₆ are from r²SCAN in VASP.", "check_against_measurements": {"summary": "The valence offsets were compared with published measurements on 103 pairs, whatever face was measured, and the conduction offsets on 40, many of them derived from measured gaps. They were 0.91 and 0.93 eV off (root mean square). Half of the valence offsets were within 0.38 eV, but 19 missed by over 1 eV, and the worst by 3.9 eV. Sorted afterwards, those with a face that is said to be made neutral by a partly filled plane, or with a warning of a field, did no better than predicting no change, and those with a gap of over 6 eV were about 1.2 eV off. The work and the dipole are unchecked. About a fifth of the library was added after this comparison: most of its magnets, ordered alloys and semimetals, every crystal of over 24 atoms, and those with Pr, Nd or a noble gas.", "properties": {"valence offset": {"bar": "missed, with a mean error in a change of 0.92 eV, against a bar of 0.35 and 1.76 for predicting no change", "least_change_taken_as_resolved": "0.95 eV"}, "conduction offset": {"bar": "missed, with a mean error in a change of 0.70 eV, against a bar of 0.35 and 1.42 for predicting no change", "least_change_taken_as_resolved": "0.95 eV"}}}, "known_limit": "Our DFT code often warns that a k-mesh, which is shifted off Γ, lacks the crystal's symmetry. For 107 bulk crystals with that warning, the HSE06 gaps were within 0.1 eV of VASP's. Its effect on the slabs is untested.", "warnings": ["Nothing tests how far the two crystals would react in time, or whether this interface could be grown. Other faces, endings or oxygen contents can give very different values."], "caution": "Some of these results are doubtful; see the notes after them.", "substrate": {"formula": "CaSnF6", "space_group": "R-3", "lattice_lengths_A": [5.176, 5.176, 15.222], "face": "(11-20)", "cells_in_the_ending": 1, "outer_planes_before_relaxing": "F, F₂ at 0.8 Å, CaSn at 1.6 Å, F₃ at 2.5 Å (the cut goes through a plane of F₃, and leaves it partly filled, with F)", "on_the_relaxed_bare_face": "each element's outermost atom lies at a depth of 0.0 Å for F, 1.1 Å for Ca and 1.2 Å for Sn", "hse06_gap_eV": 7.97, "r2scan_rvv10_gap_without_spin_orbit_coupling_eV": 6.47, "spin_orbit_coupling_included": true, "bare_ionisation_energy_eV": 10.99, "bare_electron_affinity_eV": 3.02}, "film": {"formula": "C", "space_group": "Fd-3m", "lattice_lengths_A": [3.559, 3.559, 3.559], "face": "(100)", "cells_in_the_ending": 1, "outer_planes_before_relaxing": "C, C at 0.9 Å, C at 1.8 Å, C at 2.7 Å", "note": "The lattice lengths are the unstrained crystal's, and the bare levels the strained film's.", "hse06_gap_eV": 5.3, "r2scan_rvv10_gap_without_spin_orbit_coupling_eV": 4.34, "spin_orbit_coupling_included": false, "bare_ionisation_energy_eV": 6.57, "bare_electron_affinity_eV": 1.27}, "fit": "7 cells of C(100) on 1 of CaSnF₆(11-20), with [01-3] along [1-10-1], in 45.5 Å² and 182 atoms; the film is strained by +4.8% and −2.1% in the plane and +0.0% along its normal", "values": {"valence_offset_eV": 3.86, "conduction_offset_eV": 1.19, "work_of_separation_J_per_m2": null, "shortest_distance_across_A": 1.39, "interface_dipole_eV": -0.56, "alignment": "staggered (type II), with the lower conduction edge in CaSnF₆ and the higher valence edge in C"}, "standard_errors": {}, "definitions": {"valence_offset_eV": "The film's valence edge less the substrate's.", "conduction_offset_eV": "The film's conduction edge less the substrate's.", "work_of_separation_J_per_m2": "The energy to part the interface into two relaxed slabs, with the film still strained.", "shortest_distance_across_A": "The shortest distance between an atom of the substrate and one of the film.", "interface_dipole_eV": "How far joining raises the film's levels against the substrate's, from where a common vacuum level puts them."}, "search": ["CaSnF₆ ends, before relaxing and in one cell of its face, in F, F₂ at 0.8 Å, CaSn at 1.6 Å, F₃ at 2.5 Å (the cut goes through a plane of F₃, and leaves it partly filled, with F)", "C ends, before relaxing and in one cell of its face, in C, C at 0.9 Å, C at 1.8 Å, C at 2.7 Å", "the far face of C, away from the interface, is capped with hydrogen, which the count of atoms includes"], "other_endings": [], "bonding": "shortest distance across 1.39 Å (C–F, the film's atom first); contacts within 1.17 times their covalent radii and 0.7 Å of both atoms' shortest: C–F 2.2 per nm² at 1.39 Å, C–Sn 2.2 per nm² at 2.17 Å, C–Ca 2.2 per nm² at 2.94 Å", "structure": {"cell_A": [[5.889, 0.0, 0.0], [1.338, 7.725, 0.0], [0.0, 0.0, 48.0]], "symbols": "F F F Ca Sn F F F F F F Ca Sn F F F F F F Ca Sn F F F F F F Ca Sn F F F F F F Ca Sn F F F F F F Ca Sn F F F F F F Ca Sn F F F C C C C C C C C C C C C C C C C H H C C C C C C C C C C C C C C C C H H C C C C C C C C C C C C C C C C H H C C C C C C C C C C C C C C C C H H C C C C C C C C C C C C C C C C H H C C C C C C C C C C C C C C C C H H C C C C C C C C C C C C C C C C H H", "substrate_atoms": 56, "positions_from_the_learned_potential_A": [[5.75, 2.28, 7.36], [2.41, 3.15, 7.8], [6.74, 5.52, 7.79], [5.86, 0.17, 8.52], [0.74, 3.66, 8.57], [0.55, 1.98, 9.71], [4.88, 4.22, 9.29], [3.23, 7.22, 9.41], [1.68, 4.42, 10.16], [5.91, 7.12, 10.1], [3.31, 1.72, 10.28], [3.6, 3.78, 11.09], [4.26, 7.68, 11.06], [4.0, 5.88, 11.77], [1.27, 0.51, 11.96], [5.51, 3.27, 12.18], [3.99, 0.48, 12.62], [2.38, 3.27, 12.94], [6.86, 5.65, 12.95], [1.34, 7.73, 13.74], [0.67, 3.86, 13.74], [0.36, 2.08, 14.54], [4.85, 4.46, 14.55], [3.27, 7.14, 14.74], [1.68, 4.45, 15.34], [5.99, 7.13, 15.53], [3.25, 1.79, 15.54], [3.61, 3.86, 16.33], [4.28, 7.73, 16.33], [3.98, 5.94, 17.13], [1.24, 0.6, 17.13], [5.55, 3.27, 17.33], [3.95, 0.59, 17.93], [2.38, 3.27, 18.12], [6.86, 5.65, 18.13], [1.34, 7.73, 18.92], [0.67, 3.86, 18.92], [0.41, 2.06, 19.7], [4.91, 4.43, 19.87], [3.4, 7.24, 19.76], [1.77, 4.46, 20.44], [6.09, 7.22, 20.92], [3.35, 1.89, 20.74], [3.55, 3.94, 21.7], [2.92, 0.11, 21.41], [3.9, 6.07, 22.21], [1.14, 0.62, 22.1], [5.52, 3.23, 22.56], [3.74, 0.48, 23.18], [2.51, 2.86, 23.49], [1.51, 5.11, 22.96], [7.05, 7.28, 23.51], [0.77, 3.58, 24.14], [6.1, 1.61, 24.47], [5.37, 5.12, 24.52], [2.34, 5.78, 25.14], [0.5, 2.58, 39.64], [5.16, 3.01, 38.8], [5.78, 4.11, 37.91], [1.05, 3.56, 37.02], [0.44, 2.46, 36.14], [5.16, 3.01, 35.25], [5.78, 4.11, 34.36], [1.05, 3.56, 33.47], [0.44, 2.46, 32.58], [5.16, 3.01, 31.69], [5.78, 4.11, 30.8], [1.05, 3.56, 29.9], [0.46, 2.44, 29.01], [5.23, 2.94, 28.16], [5.78, 4.02, 27.13], [1.05, 3.56, 26.32], [0.4, 2.16, 40.64], [0.85, 3.52, 39.92], [1.73, 4.79, 39.64], [6.38, 5.21, 38.8], [1.11, 6.32, 37.91], [2.28, 5.77, 37.02], [1.66, 4.66, 36.14], [6.39, 5.22, 35.25], [1.11, 6.32, 34.36], [2.28, 5.77, 33.47], [1.66, 4.66, 32.58], [6.39, 5.22, 31.69], [1.11, 6.32, 30.8], [2.28, 5.76, 29.92], [1.65, 4.67, 29.01], [6.4, 5.23, 28.06], [1.18, 6.39, 27.23], [2.56, 6.2, 26.46], [1.62, 4.37, 40.64], [2.07, 5.73, 39.92], [4.06, 3.68, 39.64], [2.83, 4.11, 38.8], [3.44, 5.21, 37.91], [4.61, 4.66, 37.02], [4.0, 3.56, 36.14], [2.83, 4.11, 35.25], [3.44, 5.22, 34.36], [4.61, 4.66, 33.47], [4.0, 3.56, 32.58], [2.83, 4.11, 31.69], [3.44, 5.22, 30.8], [4.62, 4.66, 29.9], [4.0, 3.56, 29.03], [2.77, 4.17, 28.16], [3.47, 5.21, 27.24], [4.33, 4.15, 26.56], [3.95, 3.27, 40.64], [4.4, 4.62, 39.92], [2.95, 6.99, 39.64], [1.72, 7.42, 38.8], [1.0, 0.8, 37.91], [2.16, 0.25, 37.02], [2.89, 6.87, 36.14], [1.72, 7.42, 35.25], [1.0, 0.8, 34.36], [2.16, 0.25, 33.47], [2.89, 6.87, 32.58], [1.72, 7.42, 31.69], [1.0, 0.8, 30.8], [2.16, 0.25, 29.92], [2.92, 6.86, 29.06], [1.75, 7.4, 28.25], [0.98, 0.73, 27.23], [3.28, 7.58, 26.51], [2.84, 6.58, 40.64], [1.96, 0.21, 39.92], [5.28, 5.89, 39.64], [4.05, 6.32, 38.8], [4.67, 7.42, 37.91], [5.83, 6.87, 37.02], [5.22, 5.77, 36.14], [4.05, 6.32, 35.25], [4.67, 7.42, 34.36], [5.83, 6.87, 33.47], [5.22, 5.77, 32.58], [4.05, 6.32, 31.69], [4.67, 7.42, 30.8], [5.84, 6.86, 29.91], [5.26, 5.75, 29.0], [4.15, 6.28, 28.12], [4.66, 7.45, 27.2], [6.12, 7.35, 26.53], [5.18, 5.47, 40.64], [5.63, 6.83, 39.92], [2.84, 1.47, 39.64], [1.6, 1.9, 38.8], [2.22, 3.01, 37.91], [3.39, 2.46, 37.02], [2.77, 1.35, 36.14], [1.61, 1.9, 35.25], [2.22, 3.01, 34.36], [3.39, 2.46, 33.47], [2.77, 1.35, 32.58], [1.61, 1.9, 31.69], [2.22, 3.01, 30.8], [3.37, 2.47, 29.91], [2.74, 1.37, 29.02], [1.6, 1.89, 28.06], [2.22, 3.09, 27.12], [3.66, 2.94, 26.53], [2.73, 1.06, 40.64], [3.18, 2.41, 39.92], [5.17, 0.37, 39.64], [3.94, 0.8, 38.8], [4.55, 1.9, 37.91], [5.72, 1.35, 37.02], [5.11, 0.25, 36.14], [3.94, 0.8, 35.25], [4.55, 1.9, 34.36], [5.72, 1.35, 33.47], [5.11, 0.25, 32.58], [3.94, 0.8, 31.69], [4.55, 1.9, 30.8], [5.72, 1.35, 29.92], [5.09, 0.25, 29.05], [3.83, 0.85, 28.15], [4.53, 1.9, 27.25], [5.42, 0.85, 26.61], [6.4, 7.68, 40.64], [5.51, 1.31, 39.92]], "relaxed_positions_A": [[5.75, 2.28, 7.36], [2.41, 3.15, 7.8], [6.74, 5.52, 7.79], [5.86, 0.17, 8.52], [0.74, 3.66, 8.57], [0.55, 1.98, 9.71], [4.88, 4.22, 9.29], [3.23, 7.22, 9.41], [1.68, 4.42, 10.16], [5.91, 7.12, 10.1], [3.31, 1.72, 10.28], [3.6, 3.78, 11.09], [4.26, 7.68, 11.06], [4.0, 5.88, 11.77], [1.27, 0.51, 11.96], [5.51, 3.27, 12.18], [3.99, 0.48, 12.62], [2.38, 3.27, 12.94], [6.86, 5.65, 12.95], [1.34, 7.73, 13.74], [0.67, 3.86, 13.74], [0.36, 2.08, 14.54], [4.85, 4.46, 14.55], [3.27, 7.14, 14.74], [1.68, 4.45, 15.34], [5.99, 7.13, 15.53], [3.25, 1.79, 15.54], [3.61, 3.86, 16.33], [4.28, 7.73, 16.33], [3.98, 5.94, 17.13], [1.24, 0.6, 17.13], [5.55, 3.27, 17.33], [3.95, 0.59, 17.93], [2.38, 3.27, 18.12], [6.86, 5.65, 18.13], [1.34, 7.73, 18.92], [0.67, 3.86, 18.92], [0.42, 2.06, 19.7], [4.89, 4.4, 19.83], [3.35, 7.2, 19.82], [1.74, 4.47, 20.45], [6.07, 7.3, 20.8], [3.21, 1.89, 20.78], [3.55, 3.94, 21.71], [2.92, 0.08, 21.44], [4.2, 6.0, 22.21], [1.14, 0.41, 22.22], [5.54, 3.45, 22.72], [3.8, 0.54, 23.15], [2.55, 2.81, 23.47], [1.78, 5.11, 23.02], [6.98, 7.21, 23.71], [0.91, 3.65, 24.22], [6.18, 1.7, 24.48], [5.76, 5.41, 24.59], [2.63, 5.95, 25.17], [0.76, 2.73, 39.69], [5.41, 3.16, 38.86], [6.03, 4.26, 37.96], [1.31, 3.71, 37.08], [0.69, 2.61, 36.19], [5.42, 3.16, 35.3], [6.03, 4.26, 34.41], [1.3, 3.71, 33.52], [0.69, 2.61, 32.63], [5.42, 3.16, 31.74], [6.03, 4.26, 30.85], [1.31, 3.72, 29.96], [0.71, 2.6, 29.07], [5.47, 3.11, 28.21], [6.01, 4.19, 27.22], [1.28, 3.71, 26.36], [0.65, 2.32, 40.69], [1.1, 3.67, 39.97], [1.98, 4.94, 39.69], [6.63, 5.37, 38.86], [1.36, 6.47, 37.96], [2.53, 5.92, 37.08], [1.92, 4.82, 36.19], [6.64, 5.37, 35.3], [1.36, 6.47, 34.41], [2.53, 5.92, 33.52], [1.92, 4.82, 32.63], [6.64, 5.37, 31.74], [1.36, 6.47, 30.85], [2.53, 5.92, 29.97], [1.89, 4.83, 29.06], [6.64, 5.38, 28.1], [1.43, 6.54, 27.27], [2.8, 6.33, 26.5], [1.87, 4.52, 40.69], [2.32, 5.88, 39.97], [4.31, 3.83, 39.69], [3.08, 4.26, 38.86], [3.69, 5.37, 37.96], [4.86, 4.82, 37.08], [4.25, 3.71, 36.19], [3.08, 4.26, 35.3], [3.69, 5.37, 34.41], [4.86, 4.82, 33.52], [4.25, 3.71, 32.63], [3.08, 4.26, 31.74], [3.69, 5.37, 30.85], [4.87, 4.81, 29.96], [4.24, 3.71, 29.08], [3.01, 4.31, 28.2], [3.71, 5.37, 27.29], [4.58, 4.32, 26.61], [4.2, 3.42, 40.69], [4.66, 4.77, 39.97], [3.2, 7.15, 39.69], [1.97, 7.57, 38.86], [1.25, 0.95, 37.96], [2.41, 0.4, 37.08], [3.14, 7.02, 36.19], [1.97, 7.58, 35.3], [1.25, 0.95, 34.41], [2.41, 0.4, 33.52], [3.14, 7.02, 32.63], [1.97, 7.58, 31.74], [1.25, 0.95, 30.85], [2.41, 0.4, 29.97], [3.17, 7.02, 29.1], [1.99, 7.56, 28.28], [1.2, 0.89, 27.28], [3.53, 7.73, 26.56], [3.09, 6.73, 40.69], [2.21, 0.36, 39.97], [5.54, 6.04, 39.69], [4.3, 6.47, 38.86], [4.92, 7.57, 37.96], [6.09, 7.02, 37.08], [5.47, 5.92, 36.19], [4.31, 6.47, 35.3], [4.92, 7.58, 34.41], [6.08, 7.02, 33.52], [5.47, 5.92, 32.63], [4.31, 6.47, 31.74], [4.92, 7.58, 30.85], [6.08, 7.02, 29.96], [5.5, 5.91, 29.05], [4.39, 6.45, 28.17], [4.92, 7.6, 27.24], [6.37, 7.51, 26.56], [5.43, 5.63, 40.69], [5.88, 6.98, 39.97], [3.09, 1.63, 39.69], [1.85, 2.05, 38.86], [2.47, 3.16, 37.96], [3.64, 2.61, 37.08], [3.03, 1.5, 36.19], [1.86, 2.06, 35.3], [2.47, 3.16, 34.41], [3.64, 2.61, 33.52], [3.03, 1.51, 32.63], [1.86, 2.06, 31.74], [2.47, 3.16, 30.85], [3.62, 2.62, 29.96], [2.99, 1.52, 29.07], [1.85, 2.06, 28.11], [2.47, 3.24, 27.19], [3.91, 3.11, 26.57], [2.98, 1.21, 40.69], [3.43, 2.57, 39.97], [5.42, 0.52, 39.69], [4.19, 0.95, 38.86], [4.8, 2.05, 37.96], [5.97, 1.5, 37.08], [5.36, 0.4, 36.19], [4.19, 0.95, 35.3], [4.8, 2.06, 34.41], [5.97, 1.51, 33.52], [5.36, 0.4, 32.63], [4.19, 0.95, 31.74], [4.8, 2.06, 30.85], [5.97, 1.5, 29.97], [5.34, 0.41, 29.1], [4.09, 1.0, 28.19], [4.78, 2.06, 27.28], [5.67, 1.01, 26.64], [6.65, 7.83, 40.69], [5.76, 1.46, 39.97]], "largest_force_eV_per_A": 0.143}, "spins_of_the_dangling_bonds": ["from a start with 2 µB on any atom with only two neighbours, and in our DFT code's spheres, the 7 atoms with dangling bonds on C's joining face keep 0.01 to 0.66 µB, of both signs, when it's bare, and 0.00 to 0.36 µB, of both signs, in the joined cell, which started with parallel spins", "spin on the dangling bonds of its joining face lowers C's bare slab by 0.11 J/m², once it's relaxed again", "starting the dangling bonds with spin lowers the joined cell by 0.33 J/m², once it's relaxed again"], "notes_on_the_results": {"warnings": ["CaSnF₆'s bare levels, and so the dipole, are those of its partly filled plane, and may be far from a real surface's. So may the line-up, where the crystals hardly bond.", "Alone, the slab of C has states deep in its gap, as a face that isn't fully reconstructed does. Its bare levels, the dipole and the work may therefore be far from a real surface's, and so may the line-up where the crystals hardly bond.", "The joined cell has rearranged, moving an atom of F in CaSnF₆ by 1.8 Å, and another search could end elsewhere.", "The crystals have begun to react or mix, and the values include that. These atoms have lost at least half of their shortest bonds to their own crystal, and are bonded to the other: 1 F of CaSnF₆ (from Sn to C).", "The dangling bonds' spins were started only in the collinear ways that the method names, on structures that were found without them. r²SCAN often favours magnetism too much, and the real face may have none.", "The bare face of C has an atom with only two neighbours. Such an atom's two spins can lie parallel or paired at nearly the same energy, with quite different levels."], "why_null": "Values of work_of_separation_J_per_m2 that aren't known to be sound are left out."}, "run_times": ["structure search with the learned potential PET-MAD and D3 (182 atoms): 589 s on 16 vCPUs (Intel Xeon).", "r²SCAN+rVV10 potentials and edges of a bulk crystal in our DFT code, 2 runs (2 to 8 atoms): 6 to 7 s each on 16 vCPUs (AMD EPYC).", "HSE06 band edges of a bulk crystal in our DFT code, 2 runs (2 to 8 atoms): 4 to 7 s each on 16 vCPUs (AMD EPYC).", "r²SCAN+rVV10 relaxation of a slab in our DFT code, 4 runs (56 to 182 atoms): 53 to 792 s each on 16 vCPUs (AMD EPYC).", "r²SCAN+rVV10 single point of a slab in our DFT code, 3 runs (56 to 182 atoms): 28 to 196 s each on 16 vCPUs (AMD EPYC, Intel Xeon).", "r²SCAN+rVV10 single point of a slab, from further starts of its spins, in our DFT code, 7 runs (126 to 182 atoms): 107 to 384 s each on 16 vCPUs (AMD EPYC, Intel Xeon).", "r²SCAN+rVV10 relaxation of a slab, from further starts of its spins, in our DFT code, 7 runs (126 to 182 atoms): 372 to 3,834 s each on 16 vCPUs (AMD EPYC, Intel Xeon).", "HSE06 band edges of CaSnF₆, at listed points and over the zone, in our DFT code (8 atoms): 11 s on 16 vCPUs (AMD EPYC).", "HSE06 band edges of C, at listed points and over the zone, in our DFT code (2 atoms): 6 s on 16 vCPUs (AMD EPYC)."]}